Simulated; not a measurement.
{"subject": "a clean grain boundary", "material": "WSi2 (C11b)", "boundary": "(1 1 10)[1-10] symmetric tilt boundary", "method": "Plane-wave PAW DFT in our DFT code, at 0 K, without vibrations or spin–orbit coupling. The cell is a periodic bicrystal of 96 atoms, with two equivalent boundaries about 12 Å apart. r²SCAN relaxed its atoms (to 0.01 eV/Å, from a shaken start in place of the program's test for saddles) and its third vector, with the other two held at r²SCAN's bulk lattice. The boundary's energy is the bicrystal's excess over the perfect crystal, on the same k-points in the plane. The work of separation is the energy to part one boundary into two faces in 2 times its repeat, so it has no plastic work and no larger reconstruction. The faces are as the cut leaves them, and may keep part of the boundary. They may also be rough, or rebuild within that repeat as they relax. r²SCAN relaxed the faces on a coarser mesh, and their energy is on one as fine as the bicrystal's. Wherever its k-points in the plane aren't the bicrystal's, the work counts from a further single point of the bicrystal on them. The values in PBEsol and RPBE are single points on r²SCAN's structures, scaled evenly to each method's own bulk volume. The bicrystal's mesh has 60 k-points, a Gaussian smearing of 0.15 eV is extrapolated to none, and the smooth cutoff's middle is 450 eV in r²SCAN, 450 eV in PBEsol and 450 eV in RPBE. The search for lower electronic states was on for these energies.", "search": "Potentials only proposed the structures. 1,295 trials, many with annealing, varied the grains' slide and the boundary's number of atoms, in repeats of up to 2 coincidence cells, at the crystal's own composition. Most ran on the learned potential NEP89, and the learned potential PET-MAD ranked the best. The first two searches, which were independent, ended on the same energy. r²SCAN relaxed 4 candidates, and this is the lowest that ended soundly, or the simplest within 0.003 J/m² plus 0.7% of it. The cut is the weakest that the potential found in 771 trials, in the boundary's own repeat and a larger one. It tried flat and wavy cuts, and others from annealing which side each atom goes to, on a fitted count of broken bonds.", "lab_check": "Our energies of conducting compounds' boundaries have no lab check, as we found no usable measurement.", "our_tests": "These are of samples from all our crystals. Of 62 boundaries searched again, about three times as long and from other seeds, 4 fell by 3 to 5% in energy and no other by over 1%. In 30, grains 1.7 times as thick changed the energy by 1.3% on average (at most 6.5%), and the excess volume by 0.03 Å (10% of its mean). Relaxing 13 again, with no symmetry and the program's own tolerances and test for saddles, left 12 within 0.5%, while one grain of the other transformed. On six, VASP's r²SCAN was within 3% of our DFT code's in the work of separation, and in the energy within 4%, or 0.003 J/m² for a twin of 0.02.", "doubts": ["Its work of separation is an upper bound, as a larger repeat or a further search may find a weaker cut."], "geometry": {"relation": "The upper grain is the lower one turned by 180° about the boundary's normal.", "disorientation_deg": 38, "lower_grain's_directions": {"x": "[1-10]", "y": "[55-1]"}, "r²SCAN_lattice_constants_A": [3.212, 3.212, 7.804], "in_series": ["symmetric tilt about [1-10], at 38° (the tilt angle, which is 0° on (001))"]}, "boundary_energy_J_m2": {"r²SCAN": 2.403, "PBEsol": 2.332, "RPBE": 2.128}, "work_of_separation_J_m2": {"r²SCAN": 3.0, "PBEsol": 3.4, "RPBE": 2.54}, "agreement": "The methods agree on the sign of the boundary's energy, and span 11% of r²SCAN's value. The methods agree on the sign of the work of separation, and span 29% of r²SCAN's value.", "r²SCAN_plain_faces": {"about": "r²SCAN relaxed the perfect crystal's slab, 14 Å thick or more and in its smallest repeat, at the flat cut on this plane that the potential found weakest. Where the grains' planes differ, it's the mean of their two slabs. They weren't rebuilt, and here lie well above the faces that the boundary's own cut leaves. The work to those faces is the work of that cleaving less the boundary's energy.", "work_of_cleaving_the_perfect_crystal_J_m2": 5.82, "work_of_separation_to_those_faces_J_m2": 3.42}, "r²SCAN_form": {"about": "A bond joins unlike atoms within 3.27 Å, so any between like atoms go uncounted. An atom is disturbed if its nearest shells, of twelve or more atoms, lie, as a root mean square, over a tenth of the shortest bond from their places in either grain. A hole's radius is the distance from its middle to the nearest nucleus. Counts are for one boundary.", "excess_volume_A3_per_A2": 0.3, "repeat_in_coincidence_cells": 1, "repeat's_area_A2": 54.5, "the_boundary's_plane_is": "no mirror or glide plane", "disturbed_atoms_per_nm2": 36.7, "net_bonds_missing_per_nm2": 14.7, "bonds_cut_in_separation_per_nm2": 18.3, "shortest_distances_A": {"bicrystal": {"Si–Si": 2.42, "Si–W": 2.34, "W–W": 3.07}, "bulk": {"Si–Si": 2.58, "Si–W": 2.61, "W–W": 3.21}}, "roomiest_hole's_radius_A": {"bicrystal": 2.09, "bulk": 1.74}}, "r²SCAN_sites": {"about": "The 11 most disturbed of the boundary's unlike sites, and then the bulk's.", "columns": ["element", "height_over_the_boundary_A", "in_each_repeat", "bonds", "shortest_bond_A", "mean_bond_A", "voronoi_volume_A3", "bader_charge_e"], "rows": [["Si", 0.98, 2, 5, 2.34, 2.49, 13.5, -0.05], ["W", 0.56, 2, 8, 2.34, 2.54, 14.2, 0.02], ["Si", 0.08, 2, 4, 2.46, 2.59, 14.4, -0.1], ["Si", 1.03, 2, 3, 2.57, 2.62, 13.6, 0.0], ["Si", 1.36, 2, 6, 2.6, 2.71, 15.9, -0.12], ["Si", 2.26, 2, 4, 2.56, 2.59, 13.7, -0.14], ["Si", 1.65, 2, 4, 2.51, 2.6, 15.1, -0.04], ["W", 2.06, 2, 9, 2.42, 2.59, 13.9, 0.06], ["W", 2.73, 2, 9, 2.53, 2.61, 14.1, 0.15], ["W", 1.23, 2, 10, 2.46, 2.64, 13.8, 0.14], ["Si", 3.25, 2, 5, 2.57, 2.62, 13.1, -0.01], ["W", "bulk", null, 10, 2.61, 2.61, 13.4, 0.1], ["Si", "bulk", null, 5, 2.61, 2.61, 13.4, -0.05]]}, "r²SCAN_other_forms": [{"repeat_in_coincidence_cells": 1, "boundary_energy_J_m2": 2.445, "excess_volume_A3_per_A2": 0.34}, {"repeat_in_coincidence_cells": 1, "boundary_energy_J_m2": 2.654, "excess_volume_A3_per_A2": 0.48}], "r²SCAN_structure": {"about": "The relaxed bicrystal, in Cartesian Å. One boundary lies at z = 12.10, and the other at about 0.", "cell": [[4.542, 0.0, 0.0], [0.0, 12.006, 0.0], [0.0, 0.0, 24.209]], "atoms": ["Si 2.45 7.45 0.08", "W 2.72 4.95 0.56", "Si 0.60 9.54 0.98", "Si 2.46 2.43 1.03", "W 0.31 7.06 1.23", "Si 2.53 11.75 1.36", "Si 0.39 4.52 1.65", "W 2.74 9.19 2.06", "Si 0.29 1.88 2.26", "Si 2.62 6.64 2.51", "W 0.36 11.35 2.73", "Si 2.64 4.08 2.98", "Si 0.43 8.74 3.25", "W 2.59 1.50 3.43", "Si 0.36 6.17 3.71", "Si 2.62 10.94 3.93", "W 0.36 3.63 4.19", "Si 2.66 8.36 4.48", "Si 0.34 1.05 4.67", "W 2.63 5.78 4.97", "Si 0.37 10.51 5.18", "Si 2.63 3.22 5.43", "W 0.38 7.92 5.69", "Si 2.62 0.64 5.93", "Si 0.35 5.37 6.18", "W 2.65 10.08 6.41", "Si 0.36 2.78 6.67", "Si 2.64 7.50 6.93", "W 0.36 0.22 7.14", "Si 2.61 4.95 7.43", "Si 0.39 9.65 7.63", "W 2.63 2.37 7.92", "Si 0.35 7.07 8.18", "Si 2.63 11.84 8.40", "W 0.31 4.50 8.67", "Si 2.70 9.27 8.85", "Si 0.37 1.92 9.12", "W 2.63 6.66 9.37", "Si 0.35 11.37 9.59", "Si 2.56 4.13 9.84", "W 0.47 8.81 10.05", "Si 2.66 1.48 10.45", "Si 0.26 6.26 10.74", "W 2.58 10.95 10.88", "Si 0.18 3.58 11.07", "Si 2.87 8.47 11.13", "W 0.45 1.05 11.55", "Si 0.18 10.56 12.03", "Si 2.09 4.56 12.18", "W 1.82 7.05 12.66", "Si 3.94 2.46 13.08", "Si 2.09 9.58 13.14", "W 4.23 4.95 13.33", "Si 2.01 0.26 13.47", "Si 4.15 7.49 13.76", "W 1.81 2.81 14.16", "Si 4.25 10.13 14.37", "Si 1.92 5.36 14.62", "W 4.19 0.66 14.84", "Si 1.90 7.92 15.09", "Si 4.11 3.27 15.36", "W 1.96 10.50 15.54", "Si 4.18 5.83 15.81", "Si 1.92 1.07 16.03", "W 4.18 8.37 16.29", "Si 1.88 3.64 16.58", "Si 4.21 10.95 16.78", "W 1.91 6.23 17.07", "Si 4.17 1.50 17.28", "Si 1.91 8.79 17.54", "W 4.16 4.08 17.80", "Si 1.92 11.37 18.03", "Si 4.19 6.64 18.28", "W 1.89 1.92 18.52", "Si 4.18 9.22 18.78", "Si 1.90 4.50 19.03", "W 4.18 11.78 19.24", "Si 1.94 7.06 19.54", "Si 4.15 2.36 19.73", "W 1.91 9.64 20.02", "Si 4.19 4.94 20.28", "Si 1.91 0.17 20.50", "W 4.23 7.50 20.78", "Si 1.84 2.74 20.95", "Si 4.17 10.09 21.23", "W 1.92 5.34 21.48", "Si 4.19 0.64 21.70", "Si 1.98 7.88 21.95", "W 4.08 3.19 22.15", "Si 1.88 10.52 22.56", "Si 4.28 5.74 22.84", "W 1.96 1.06 22.98", "Si 4.36 8.43 23.18", "Si 1.67 3.54 23.23", "W 4.09 10.96 23.65", "Si 4.36 1.44 24.13"]}, "run_times": ["search for the boundary's low forms, on the learned potential NEP89 (in LAMMPS) and the learned potential PET-MAD, 2 runs: 1,002 to 1,008 s each on 16 vCPUs (AMD EPYC).", "r²SCAN relaxation of the bulk, in our DFT code (3 atoms): 136 s on 16 vCPUs (AMD EPYC).", "r²SCAN relaxation of one form of the boundary, with single points of it and of the perfect crystal, in our DFT code, 3 runs (96 atoms): 270 to 348 s each on 16 vCPUs (AMD EPYC, Intel Xeon).", "r²SCAN relaxation of one form of the boundary, with single points of it and of the perfect crystal, in our DFT code (186 atoms): 388 s on 32 vCPUs (AMD EPYC).", "r²SCAN single points of the bicrystal and the perfect crystal, in our DFT code, 3 runs (96 atoms): 440 to 721 s each on 16 vCPUs (AMD EPYC).", "search for the weakest cut, on the learned potential PET-MAD, 2 runs (96 to 192 atoms): 125 to 348 s each on 16 vCPUs (AMD EPYC).", "r²SCAN relaxation and single point of the cleaved cell, in our DFT code, 2 runs (96 atoms): 555 to 1,148 s each on 32 vCPUs (AMD EPYC).", "search for the weakest cut, by annealing on broken bonds and then on the learned potential PET-MAD, 2 runs (96 to 192 atoms): 150 to 364 s each on 16 vCPUs (AMD EPYC, Intel Xeon).", "r²SCAN relaxation and single point of the cleaved cell, in our DFT code, 2 runs (57 to 192 atoms): 31 to 62 s each on one H100.", "r²SCAN single point of the bicrystal, on the k-points of its wider cleaved cell, in our DFT code (96 atoms): 23 s on one H100.", "PBEsol relaxation of the bulk, in our DFT code (3 atoms): 106 s on 16 vCPUs (AMD EPYC).", "PBEsol single points of the bicrystal and the perfect crystal, in our DFT code (96 atoms): 279 s on 16 vCPUs (AMD EPYC).", "PBEsol single point of the cleaved cell, in our DFT code (192 atoms): 40 s on one H100.", "PBEsol single point of the bicrystal, on the k-points of its wider cleaved cell, in our DFT code (96 atoms): 18 s on one H100.", "RPBE relaxation of the bulk, in our DFT code (3 atoms): 105 s on 16 vCPUs (AMD EPYC).", "RPBE single points of the bicrystal and the perfect crystal, in our DFT code (96 atoms): 311 s on 16 vCPUs (AMD EPYC).", "RPBE single point of the cleaved cell, in our DFT code (192 atoms): 44 s on one H100.", "RPBE single point of the bicrystal, on the k-points of its wider cleaved cell, in our DFT code (96 atoms): 17 s on one H100.", "search for the perfect crystal's weakest flat cut, on the learned potential PET-MAD (57 atoms): 41 s on 8 vCPUs (AMD EPYC)."]}